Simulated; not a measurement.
{"property": "segregation of a dopant, solute or vacancy to a planar fault", "host": "InAs", "host_structure": "zinc-blende", "fault": "coherent twin boundary on (1 1 1)", "guest": "interstitial Na, at a charge of +1", "series": ["Interstitials at the coherent twin boundary on (1 1 1) in zinc-blende InAs"], "definition": "A segregation energy is that of the cell with the guest at a site, less that with it at the reference, 6.6 Å from the fault's middle. A negative one means that the fault binds the guest. The twin is a rotated one, which keeps the crystal's polarity. The cell has a uniform background of opposite charge, and no free carriers. The record is for this charge alone, which needn't be the stable one. The fault is polar: in r²SCAN an electron's potential energy steps by +0.012 eV across it, as the height rises towards the cation face. So a positive guest lies 0.012 eV higher anywhere below the fault, until free carriers screen the step. Its energies are shifted to count from the crystal on the other side, with the repeated cell's own field taken out. Every method takes r²SCAN's step, so they agree more than they otherwise would.", "method": "r²SCAN, with plane waves and PAW, in a fixed periodic cell of 240 sites, in which the faults lie 18 Å apart and the guest 15.0 Å from its images. The learned potential PET-MAD, which knows no charge, relaxed 25 starts, in the empty spheres and bonds near the fault and far from it. r²SCAN relaxed every atom from 19 starts, among them the potential's lowest forms, shaken and without symmetry. The plane waves faded out smoothly about a cutoff of 390 eV, with Gaussian smearing of 0.01 eV, and energies are taken to zero width. The k-mesh was 2×2×1, shifted off Γ. The DFT code's search for lower electronic states ran on each final structure, and included magnetic ones. HSE06 and PBEsol repeated the main sites as single points on r²SCAN's structures, at 300 and 300 eV. The structures were scaled by 0.996 for PBEsol, which brings the pure host to that functional's own volume. There is no spin–orbit coupling, and no vibration or temperature. Neighbours are listed out to 3.23 Å, or to 1.22 times the nearest one's distance if that is more.", "known_errors": "No segregation energy has been checked against a measurement. Wider or longer cells moved ten guests' energies by 0.003 eV (3%) on average, and at most by 0.019. A search with about three times the starts, and harder shakes, changed one of 32 cases drawn at random by over 0.01 eV: an interstitial H, by 0.08. None of those guests had a lone pair.", "segregation_energy_on_the_lowest_site_found_in_the_fault's_own_layers_eV": {"r2SCAN": -0.266, "HSE06": -0.259, "PBEsol": -0.284}, "agreement": "The methods agree on the sign. They span 0.025, or 9% of their mean size.", "sites": [{"height_ang": -0.05, "segregation_energy_eV": {"r2SCAN": -0.266, "HSE06": -0.259, "PBEsol": -0.284}, "r2SCAN": {"neighbours_ang": "3 As at 2.875, 3 In at 2.992, 3 As at 3.264, 3 In at 3.413", "bader_charge_e": 0.82, "gap_on_a_mesh_that_misses_the_band_edges_eV": 1.12}}, {"height_ang": -3.09, "segregation_energy_eV": {"r2SCAN": 0.002}, "r2SCAN": {"neighbours_ang": "4 As at 2.714, 6 In at 3.152", "bader_charge_e": 0.8, "gap_on_a_mesh_that_misses_the_band_edges_eV": 1.12}}, {"height_ang": 3.09, "segregation_energy_eV": {"r2SCAN": 0.096}, "r2SCAN": {"neighbours_ang": "4 In at 2.877, 6 As at 3.031", "bader_charge_e": 0.81, "gap_on_a_mesh_that_misses_the_band_edges_eV": 1.11}}, {"height_ang": 3.97, "segregation_energy_eV": {"r2SCAN": -0.003}, "r2SCAN": {"neighbours_ang": "4 As at 2.714, 6 In at 3.150", "bader_charge_e": 0.8, "gap_on_a_mesh_that_misses_the_band_edges_eV": 1.12}}, {"height_ang": -3.97, "segregation_energy_eV": {"r2SCAN": 0.108}, "r2SCAN": {"neighbours_ang": "4 In at 2.877, 3 As at 3.026, 3 As at 3.036", "bader_charge_e": 0.81, "gap_on_a_mesh_that_misses_the_band_edges_eV": 1.11}}, {"height_ang": -6.62, "role": "the reference", "stands_at_eV": 0.012, "r2SCAN": {"neighbours_ang": "4 As at 2.714, 6 In at 3.150", "bader_charge_e": 0.8, "gap_on_a_mesh_that_misses_the_band_edges_eV": 1.12}}, {"height_ang": 6.62, "segregation_energy_eV": {"r2SCAN": 0.105}, "r2SCAN": {"neighbours_ang": "4 In at 2.876, 6 As at 3.032", "bader_charge_e": 0.81, "gap_on_a_mesh_that_misses_the_band_edges_eV": 1.11}}, {"height_ang": -7.5, "segregation_energy_eV": {"r2SCAN": 0.119}, "r2SCAN": {"neighbours_ang": "4 In at 2.876, 6 As at 3.032", "bader_charge_e": 0.81, "gap_on_a_mesh_that_misses_the_band_edges_eV": 1.11}}], "clean_fault_r2SCAN": {"energy_mJ_per_m2": 13.7, "expansion_along_the_normal_ang": 0.008, "volume_for_each_site_ang3": 28.51}, "perfect_crystal_r2SCAN": {"space_group": "F-43m (216)", "unstrained_cell_to_which_the_indices_refer": {"a_ang": 6.109, "b_ang": 6.109, "c_ang": 6.109, "alpha": 90.0, "beta": 90.0, "gamma": 90.0}, "bulk_modulus_at_fixed_shape_and_sites_GPa": 57, "unstrained_gap_eV": 0.09}, "structures_r2SCAN": {"about": "The atoms are those nearest the guest, in Å from it, with z along the fault's normal.", "cell_ang": [[12.959, -7.482, 0.0], [0.0, 14.964, 0.0], [0.0, 0.0, 35.287]], "at_a_height_of_-0.05_ang": ["Na 0.000 0.000 0.000", "As 2.189 1.264 1.370", "As 0.000 -2.528 1.370", "As -2.189 1.264 1.370", "In 2.315 1.337 -1.345", "In 0.001 -2.673 -1.345", "In -2.314 1.337 -1.345", "As -2.132 -1.231 -2.142", "As 2.133 -1.231 -2.142", "As 0.000 2.463 -2.142", "In -2.196 -1.268 2.284", "In 2.196 -1.268 2.284", "In -0.001 2.535 2.284"], "at_the_reference": ["Na 0.000 0.000 0.000", "As -2.215 -1.279 0.907", "As 0.000 2.558 0.908", "As 2.215 -1.279 0.907", "As 0.000 0.000 -2.715", "In -2.226 -1.285 -1.818", "In 0.000 2.571 -1.818", "In 2.226 -1.285 -1.818", "In 2.224 1.284 1.827", "In 0.000 -2.568 1.827", "In -2.224 1.284 1.827"]}, "run_times": ["r²SCAN relaxation of the perfect crystal, in the DFT code (2 atoms): 10 s on 8 vCPUs (AMD EPYC).", "r²SCAN relaxation of a fault, with single points of it and of the perfect crystal, in the DFT code, 2 runs (20 to 40 atoms): 141 to 866 s each on 16 vCPUs (AMD EPYC, Intel Xeon).", "a search of a guest's sites and forms on the learned potential PET-MAD (240 atoms): 290 s on 16 vCPUs (AMD EPYC).", "r²SCAN runs of the wide cell without a guest, in the DFT code, 2 runs (240 atoms): 73 to 528 s each on 16 vCPUs (AMD EPYC, Intel Xeon).", "r²SCAN relaxation and single point of a guest at one site, in the DFT code, 16 runs (241 atoms): 1,135 to 4,424 s each on 16 vCPUs (AMD EPYC, Intel Xeon).", "r²SCAN relaxation and single point of a guest at one site, in the DFT code, 3 runs (241 atoms): 33 to 43 s each on one H100.", "HSE06 single points on r²SCAN's structures, in the DFT code (241 atoms): 92 s on one H100.", "PBEsol search for the perfect crystal's volume, in the DFT code (2 atoms): 4 s on 8 vCPUs (AMD EPYC).", "PBEsol single points on r²SCAN's structures, in the DFT code, 2 runs (241 atoms): 573 to 1,320 s each on 16 vCPUs (AMD EPYC, Intel Xeon)."]}